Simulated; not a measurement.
{"formula": "Fr3H2Cl", "space_group": "P-3m1", "property": "orbital make-up of the electronic states", "method": {"name": "r²SCAN+rVV10, with Löwdin's projections of the states", "program": "our DFT code", "known_error": "In our tests on 61 crystals, our DFT code and VASP agreed within 0.05 eV on a centre and 1 point on a share nine times in ten, but another choice of orbitals often changes a share by 10 to 60% of itself, and typically moves a centre by 0.1 eV, or by 0.3 for an early metal's d and 0.7 for a metal's p."}, "notes": ["Our DFT code projects the states on free atoms' orbitals, made orthogonal by Löwdin's method, and our own script averages over energy, so counts and shares are approximate.", "A shell's centre is the mean energy of the middle 80% of its filled states, over all its element's atoms, and its marks are the means around their 10% and 90% points. Its count includes its share of the bonds, so a formally empty shell has one too.", "Energies are from the valence-band top, and states are counted down to −12 eV, or −17 for Cl 3p. A shell may have gaps between its marks, so its centre is a mean and needn't be a level. Weight in a distant band can pull a mark far out, and the centre too.", "The shares of the highest filled and the lowest empty state are means over any states that are degenerate with them. Those within 0.3 eV can differ, since a flatter band nearby can outweigh that state.", "The values leave out spin–orbit coupling.", "The remaining notes are on the crystal's structure and ground state.", "Nearly all the compounds of Fr from which the hull is built are copies of like elements' compounds, so a missing competing phase is likelier than usual.", "The gap in r²SCAN+rVV10 is typically 20 to 30% too narrow, by our tests."], "caution": "Some of these results are doubtful; see the notes after them.", "structure": {"cell": {"a": 4.671, "c": 11.607}, "sites": [["Fr", "1a", 0, 0, 0], ["Fr", "2d", "1/3", "2/3", 0.3086], ["H", "2d", "1/3", "2/3", 0.8454], ["Cl", "1b", 0, 0, 0.5]], "relaxed_in": "r²SCAN+rVV10", "starting_structure": "a guess, made by putting other elements into another crystal's structure, with its cell estimated from like compounds, by learned potentials and a fit to DFT's volumes"}, "values": {"filled_shells": {"H 1s": {"electrons_per_atom": 1.6, "centre_eV": -0.41, "lower_mark_eV": -1.4, "upper_mark_eV": -0.1}, "Cl 3p": {"electrons_per_atom": 5.8, "centre_eV": -2.63, "lower_mark_eV": -3.1, "upper_mark_eV": -2.5}}, "shares_within_0.3_eV_of_the_valence_band_top_percent": {"H 1s": 82, "Cl 3p": 1, "the rest": 17}, "shares_within_0.3_eV_of_the_conduction_band_bottom_percent": {"Cl 3p": 1, "H 1s": 1, "the rest": 99}, "shares_of_the_highest_filled_state_percent": {"H 1s": 87, "Cl 3p": 2, "the rest": 12}, "shares_of_the_lowest_empty_state_percent": {"the rest": 100}}, "ground_state": {"method": "r²SCAN+rVV10", "program": "our DFT code", "energy_above_hull_meV_per_atom": 22, "magnetic_order": "none"}, "notes_on_the_results": {"notes": ["The rest of the states lies in shells that aren't named, such as most elements' outer s, or in no orbital, as between the atoms. At the conduction-band bottom it is so large that the named shells are a poor description. Most metals' empty p shells aren't projected on, so their neighbours' counts and shares take in part of that weight."]}, "run_times": {"this_property": ["Our DFT code, r²SCAN+rVV10 single point with density of states (6 atoms, 108 k-points, 980-point k-mesh for the density of states): 23 s on 16 vCPUs (Intel Xeon)."]}}